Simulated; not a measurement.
{"property": "local vibrational modes of a defect", "host": "zinc-blende GaAs", "formula": "GaAs", "defect": "Si on a site of As paired with a vacancy of As", "symbol": "Si_As–v_As", "charge": "+2", "space_group_of_the_host": "F-43m", "series": ["Local modes of Si on a site of As paired with another defect, in zinc-blende GaAs", "Local modes of Si_As–v_As in zinc-blende GaAs, by charge", "Local modes of Si_As–v_As(+2) across hosts"], "method": "Every value is calculated by DFT, and not measured, in the plane-wave PAW program VASP 6.6.1, and is in the meta-GGA r²SCAN unless it's under another method's name. The cell has 64 sites, on the lattice of r²SCAN in our DFT code, with a shifted 2×2×2 k-mesh, a cutoff of 500 eV and the PAW files As_GW, Ga_d_GW and Si. Its charge has a uniform background, and its forces no correction for that. Each run began with a rough one in PBEsol, from neutral atoms, whose mismatch in charge can set off a BRMIX warning there. The form and spin that it starts from were the lowest at this charge in HSE06, in a search of many sites, shapes and spins in our DFT code, on an earlier build, in which this charge is stable for some Fermi levels. That leaves out states whose carrier spreads into the host's bands. Such a search misses a lower form in about 4% of cases. r²SCAN relaxed that start, and moved the light atom (Si#1) by ±0.02 Å along three axes. The other force constants began as the perfect supercell's in r²SCAN, with guessed springs for new bonds. Those that a local mode needs were then calculated, by further moves along it, until at least 95% of it lay along calculated moves. That analysis is by our own code. To compare methods, r²SCAN, the screened hybrid HSE06 and the GGAs PBEsol and RPBE were each set to relax the defect in a cell of 64 sites with one k-point, and to move it there along the highest of those modes, up to three (only the highest of a degenerate set), allowing for a small change in their shape. All keep that one lattice. Each method's own would change its values. There is no dispersion term, spin–orbit coupling, temperature or zero-point expansion of the lattice.", "lab_check": "For modes of heavier atoms, r²SCAN passed a check against 45 measured lines in semiconductors, with none in an oxide. It found no mode for one. Its harmonic values of the rest were 2.0% off on average and 9% at worst, and its changes between defects in one host were 8% off, with the right sign in 269 of the 270 that were over 3%. HSE06 was about 2% off, and PBEsol and RPBE 3 to 4% too low. Over both H and heavier atoms, 45 isotope shifts were 4.6% off. Most of the measured lines were read in abstracts, reviews and tables, and no mode in a gap of the host's bands was among them.", "known_error": "No larger cell was tried in this host. In silicon, a cell of this size with this k-mesh mostly gave wavenumbers up to 3% lower than one of 216 sites, and another structure for H beside Pt or Ag. Harder PAW files at 950 eV changed 115 defects' modes by 0.5% on average and 7% at most. Moving every atom changed three defects' by at most 0.2%. A mode near a band's edge can count as local in one cell and not in another, and one can be missed if it's weakly localised, above all in a gap, or if it lies mostly on a displaced neighbour. Under 1,000 cm⁻¹ HSE06's values, which come from its forces, are now and then rough. ", "definitions": "A local mode here lies outside the perfect crystal's phonon bands (over 1% above their top, or in a gap and 2.5% clear of them), and has at least 30% of its kinetic energy on the light atoms and their neighbours. The defect's other atoms may have modes of their own, which are given apart, and only where they were calculated and lie over 2% above the bands. The point group is that of the atoms within about 3 Å of the defect, to 0.05 Å. Modes that it makes degenerate are given as one, at their mean, since the cell's shape and its k-points can split them, and can lower the point group too. Wavenumbers are harmonic unless they're called anharmonic, and are for each element's commonest isotope. Whether a mode shows in infrared absorption or Raman scattering isn't calculated. A light atom's force constants and own wavenumbers are with every other atom held, along its three principal axes, and aren't lines of a spectrum. Its quartiles are those of the wavenumbers among which its kinetic energy along that axis is shared once all atoms move. Inside the host's bands these are rough, since they rest mostly on the perfect crystal's force constants, and are no sharp lines. A small v is a vacancy.", "structure_in_r²SCAN": {"shape": "One Si lies on a 4-fold site of As, with 4 Ga at 2.33 to 2.41 Å. A 4-fold site of As is empty, 4.02 Å from the Si.", "point_group": "Cs", "atoms_Å": {"Si#1": "0.000 0.000 0.000", "Ga#2": "-1.122 1.708 1.122", "Ga#3": "1.406 -1.299 1.385", "Ga#4": "-1.385 -1.299 -1.407", "Ga#5": "1.352 1.461 -1.352"}, "largest_force_left_eV/Å": 0.005}, "electrons_in_r²SCAN": {"net_spin_μB": 0, "least_gap_within_one_spin_at_the_k_point_eV": 1.06, "energies_of_other_net_spins_above_it_unrelaxed_with_64_sites_and_one_k_point_eV": {"2 μB": 1.01}}, "top_of_the_host's_phonon_bands_in_r²SCAN": "285 cm⁻¹, from the force constants of a perfect cell of 216 sites. Those lack the long-range field of the longest longitudinal optical waves, which may lie higher, or in a gap. Without that field a gap among the optical bands can also close, and a mode in it then isn't listed.", "local_modes": [{"r²SCAN_wavenumber_cm⁻¹": 422, "degeneracy": 1, "lies": "48% above the host's phonon bands", "motion": "It mainly stretches Ga#2–Si#1.", "shares_of_its_kinetic_energy": {"Si#1": 0.79, "Ga#2": 0.13, "Ga#4": 0.03, "Ga#3": 0.03}, "moves_for_a_longest_of_1": {"Si#1": "0.20 -0.96 -0.21", "Ga#2": "-0.11 0.21 0.11", "Ga#3": "-0.07 0.07 -0.07", "Ga#4": "0.07 0.08 0.07", "Ga#5": "0.04 0.06 -0.04"}, "changes_of_bonds_with_those_moves": {"Si#1–Ga#2": 1.16, "Si#1–Ga#4": -0.66, "Si#1–Ga#3": -0.64, "Si#1–Ga#5": 0.42}, "direction_of_Si#1's_move": "17° from a ⟨100⟩ direction", "isotopes_in_r²SCAN": [{"change": "³⁰Si in place of ²⁸Si at Si#1", "wavenumber_cm⁻¹": 411, "shift_cm⁻¹": -11.2}], "by_method_with_64_sites_and_one_k_point_cm⁻¹": {"r²SCAN": 424, "HSE06": 427, "PBEsol": 413, "RPBE": 424}, "methods'_range_as_%_of_their_mean": 3.5}, {"r²SCAN_wavenumber_cm⁻¹": 409, "degeneracy": 1, "lies": "43% above the host's phonon bands", "shares_of_its_kinetic_energy": {"Si#1": 0.8, "Ga#3": 0.1, "Ga#4": 0.1}, "moves_for_a_longest_of_1": {"Si#1": "-0.71 0.01 -0.71", "Ga#3": "0.14 -0.11 0.14", "Ga#4": "0.14 0.11 0.14"}, "changes_of_bonds_with_those_moves": {"Si#1–Ga#4": -1.05, "Si#1–Ga#3": 1.06}, "direction_of_Si#1's_move": "0° from a ⟨110⟩ direction", "isotopes_in_r²SCAN": [{"change": "³⁰Si in place of ²⁸Si at Si#1", "wavenumber_cm⁻¹": 398, "shift_cm⁻¹": -10.9}], "by_method_with_64_sites_and_one_k_point_cm⁻¹": {"r²SCAN": 402, "HSE06": 408, "PBEsol": 393, "RPBE": 406}, "methods'_range_as_%_of_their_mean": 3.7}, {"r²SCAN_wavenumber_cm⁻¹": 343, "degeneracy": 1, "lies": "20% above the host's phonon bands", "motion": "It mainly stretches Ga#5–Si#1.", "shares_of_its_kinetic_energy": {"Si#1": 0.7, "Ga#5": 0.16, "Ga#2": 0.08}, "moves_for_a_longest_of_1": {"Si#1": "-0.67 -0.33 0.67", "Ga#2": "0.11 -0.15 -0.11", "Ga#3": "-0.04 0.04 -0.05", "Ga#4": "0.05 0.04 0.04", "Ga#5": "0.18 0.18 -0.17"}, "changes_of_bonds_with_those_moves": {"Si#1–Ga#2": -0.62, "Si#1–Ga#4": -0.26, "Si#1–Ga#3": -0.26, "Si#1–Ga#5": 1.25}, "direction_of_Si#1's_move": "16° from a ⟨111⟩ direction", "isotopes_in_r²SCAN": [{"change": "³⁰Si in place of ²⁸Si at Si#1", "wavenumber_cm⁻¹": 335, "shift_cm⁻¹": -8.1}], "by_method_with_64_sites_and_one_k_point_cm⁻¹": {"r²SCAN": 345, "HSE06": 348, "PBEsol": 335, "RPBE": 347}, "methods'_range_as_%_of_their_mean": 3.6}], "light_atoms_in_r²SCAN": [{"atom": "Si#1", "neighbours_Å": {"Ga#2": 2.331, "Ga#4": 2.363, "Ga#3": 2.363, "Ga#5": 2.406}, "principal_axes": [{"axis": "-0.18 0.97 0.19", "force_constant_eV/Å²": 15.0, "own_wavenumber_cm⁻¹": 381, "quartiles_cm⁻¹": [420, 420, 420]}, {"axis": "0.71 -0.01 0.71", "force_constant_eV/Å²": 14.1, "own_wavenumber_cm⁻¹": 370, "quartiles_cm⁻¹": [410, 410, 410]}, {"axis": "0.68 0.26 -0.68", "force_constant_eV/Å²": 9.24, "own_wavenumber_cm⁻¹": 300, "quartiles_cm⁻¹": [230, 340, 340]}]}], "bonds_by_method_with_64_sites_and_one_k_point_Å": {"mean from Si#1 to Ga#2, Ga#4, Ga#3 and Ga#5": {"r²SCAN": 2.366, "HSE06": 2.368, "PBEsol": 2.366, "RPBE": 2.361}}, "host_crystal": {"primitive_cell_Å": ["2.8340 -2.8341 0.0000", "-2.8340 0.0000 -2.8340", "2.8340 2.8341 0.0000"], "supercell_matrices": {"64 sites": [[2, 4, 2], [2, 0, 2], [2, 0, -2]]}}, "run_times": ["r²SCAN relaxation, force constants and local modes, in VASP, in the small cell, on a 2×2×2 k-mesh (63 atoms): 4,021 s on 32 vCPUs (AMD EPYC).", "r²SCAN relaxation and displacements, in VASP, in the small cell (63 atoms): 1,134 s on 16 vCPUs (AMD EPYC).", "HSE06 relaxation and displacements, in VASP, in the small cell (63 atoms): 2,258 s on 32 vCPUs (AMD EPYC).", "PBEsol relaxation and displacements, in VASP, in the small cell (63 atoms): 443 s on 16 vCPUs (Intel Xeon).", "RPBE relaxation and displacements, in VASP, in the small cell (63 atoms): 681 s on 16 vCPUs (AMD EPYC).", "r²SCAN single point at another spin, in VASP, in the small cell (63 atoms): 104 s on 32 vCPUs (Intel Xeon)."]}